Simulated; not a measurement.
{"formula": "Hf2Ir5Ga", "space_group": "Pbam", "property": "Bader charges", "method": {"name": "r²SCAN, with Bader's analysis of the density", "program": "our DFT code", "known_error": "In our tests on over 100 crystals, our DFT code's and VASP's mean charges of an element differed by 0.01 e in the median, and by about 0.3 e at most, in perchlorates, where our DFT code's match a calculation with all the electrons."}, "notes": ["Sites are numbered by element in the order of the structure's list, and are given only where an element's atoms differ by 0.05 e or more.", "A Bader charge is not an oxidation state: in a salt it's usually smaller, and in an alloy it also counts how the atoms share the space.", "Our own script averages the atoms' charges, and gives any maximum of the density on a bond between two like atoms of a non-metal or metalloid to those atoms.", "Electrons between the atoms, as in an electride, count as an atom's unless the density has a maximum there.", "The values leave out spin–orbit coupling."], "structure": {"cell": {"a": 5.537, "b": 11.006, "c": 4.043}, "sites": [["Hf", "4g", 0.2001, 0.1361, 0], ["Ir", "2b", 0, 0, 0.5], ["Ir", "4g", 0.2021, 0.3864, 0], ["Ir", "4h", 0.0474, 0.7524, 0.5], ["Ga", "2d", 0, 0.5, 0.5]], "relaxed_in": "r²SCAN", "starting_structure": "a guess, made by putting other elements into another crystal's structure, and relaxing or resizing it with learned potentials"}, "values": {"mean_charges_e": {"Hf": 1.89, "Ir": -0.86, "Ga": 0.54}, "charges_of_unlike_sites_e": {"Ir1": -0.87, "Ir2": -0.93, "Ir3": -0.78}, "mean_basin_volumes_Å3": {"Hf": 11.0, "Ir": 17.9, "Ga": 11.4}}, "ground_state": {"method": "r²SCAN", "program": "our DFT code", "energy_above_hull_meV_per_atom": 0, "magnetic_order": "none"}, "run_times": {"this_property": ["Our DFT code, r²SCAN single point with Bader charges (16 atoms, 378 k-points): 39 s on 16 vCPUs (Intel Xeon)."]}}